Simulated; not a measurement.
{"series": "Diffusion of the host's own atoms along grain boundaries of Ti (hcp)", "what_changes": "the boundary", "about": "These values are gathered from the members' own records, and the series may have further members that aren't given here. A pair of members is compared in the methods that have both. The methods disagree on it if two put it in opposite orders, each by more than any stated margin, and it's otherwise too close to tell if one is within that margin. Signs are counted likewise. A percentage is null where the mean size is within the margin. Agreement between methods doesn't show that they're right.", "quantities": [{"quantity": "activation energy in the easiest direction, in eV", "methods_and_checks": ["r²SCAN forms and saddles in the DFT code, from a learned potential's search, with the other methods as single points on those structures, scaled to their own lattices. They're at 0 K, with one defect in a small periodic cell. Each activation energy counts from the lowest state in its own cell, so a boundary that binds the mover can have a higher one than the crystal and still carry more. H, B, C, N and O were made to travel only as interstitials. This sort missed its lab check, of activation energies in metals. Differences between guests in one metal were off by 0.41 eV, or 148% of their measured size. Differences between metals' self-diffusion were off by 0.50 eV, or 54% of their measured size. Most guests' measurements are of the triple product, which includes segregation, and were compared with the route's top over the guest in the perfect crystal. The median of three of our higher-energy boundaries stood for a polycrystal. Each was taken in its easiest direction, though a real polycrystal needs the harder ones too."], "members": [{"member": "(10-11)[1-210] symmetric tilt boundary", "r²SCAN": 1.71, "PBEsol": 1.59, "RPBE": 1.59}, {"member": "(11-21)[1-100] symmetric tilt boundary", "r²SCAN": 1.87, "PBEsol": 1.71, "RPBE": 1.6}, {"member": "(10-12)[1-210] symmetric tilt boundary", "note": "For the Ti vacancy, at the boundary: in r²SCAN, the cell without the defect is magnetic, which may be an artefact. For the Ti interstitial, at the boundary: in r²SCAN, the cell without the defect is magnetic, which may be an artefact.", "r²SCAN": 1.85, "PBEsol": 1.71, "RPBE": 1.75}], "agreement": {"margin": 0.05, "all methods": {"on_each_member's_sign": {"agree": 3, "disagree": 0}, "on_each_pair's_order": {"agree": 1, "disagree": 0, "too_close_to_tell": 2}}, "PBEsol against r²SCAN": {"on_each_member's_sign": {"agree": 3, "disagree": 0}, "on_each_pair's_order": {"agree": 2, "disagree": 0, "too_close_to_tell": 1}, "mean_difference": -0.14, "mean_absolute_difference_as_percent_of_the_mean_size": 7.7, "mean_absolute_difference_in_changes_between_members_as_percent_of_their_mean_size": 25.0}, "RPBE against r²SCAN": {"on_each_member's_sign": {"agree": 3, "disagree": 0}, "on_each_pair's_order": {"agree": 1, "disagree": 0, "too_close_to_tell": 2}, "mean_difference": -0.163, "mean_absolute_difference_as_percent_of_the_mean_size": 9.0, "mean_absolute_difference_in_changes_between_members_as_percent_of_their_mean_size": 106.2}}}, {"quantity": "activation energy in the easiest direction less the perfect crystal's, in eV", "methods_and_checks": ["r²SCAN forms and saddles in the DFT code, from a learned potential's search, with the other methods as single points on those structures, scaled to their own lattices. They're at 0 K, with one defect in a small periodic cell. Each activation energy counts from the lowest state in its own cell, so a boundary that binds the mover can have a higher one than the crystal and still carry more. H, B, C, N and O were made to travel only as interstitials. This sort missed its lab check, of activation energies in metals. Differences between guests in one metal were off by 0.41 eV, or 148% of their measured size. Differences between metals' self-diffusion were off by 0.50 eV, or 54% of their measured size. Most guests' measurements are of the triple product, which includes segregation, and were compared with the route's top over the guest in the perfect crystal. The median of three of our higher-energy boundaries stood for a polycrystal. Each was taken in its easiest direction, though a real polycrystal needs the harder ones too."], "members": [{"member": "(10-11)[1-210] symmetric tilt boundary", "r²SCAN": -1.15, "PBEsol": -1.05, "RPBE": -1.09}, {"member": "(11-21)[1-100] symmetric tilt boundary", "r²SCAN": -0.98, "PBEsol": -0.94, "RPBE": -1.07}, {"member": "(10-12)[1-210] symmetric tilt boundary", "note": "For the Ti vacancy, at the boundary: in r²SCAN, the cell without the defect is magnetic, which may be an artefact. For the Ti interstitial, at the boundary: in r²SCAN, the cell without the defect is magnetic, which may be an artefact.", "r²SCAN": -1.01, "PBEsol": -0.93, "RPBE": -0.93}], "agreement": {"margin": 0.05, "all methods": {"on_each_member's_sign": {"agree": 3, "disagree": 0}, "on_each_pair's_order": {"agree": 1, "disagree": 0, "too_close_to_tell": 2}}, "PBEsol against r²SCAN": {"on_each_member's_sign": {"agree": 3, "disagree": 0}, "on_each_pair's_order": {"agree": 2, "disagree": 0, "too_close_to_tell": 1}, "mean_difference": 0.0733, "mean_absolute_difference_as_percent_of_the_mean_size": 7.0, "mean_absolute_difference_in_changes_between_members_as_percent_of_their_mean_size": 35.3}, "RPBE against r²SCAN": {"on_each_member's_sign": {"agree": 3, "disagree": 0}, "on_each_pair's_order": {"agree": 1, "disagree": 0, "too_close_to_tell": 2}, "mean_difference": 0.0167, "mean_absolute_difference_as_percent_of_the_mean_size": 7.3, "mean_absolute_difference_in_changes_between_members_as_percent_of_their_mean_size": 100.0}}}]}